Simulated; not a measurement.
{"title": "Diffusion of P through Co, as an interstitial", "series": ["Light impurities in Co, between the sites", "P in elemental metals, between the sites"], "method": "Plane-wave PAW DFT in VASP 6.6.1, in a neutral periodic cell of the ideal crystal, of fixed size, with no spin–orbit coupling. The crystal is treated as wholly ferromagnetic, even above its Curie point, and RPBE leads since r²SCAN overstates such metals' magnetism. No other magnetic order was tried. The learned potentials PET-OMat-S 1.0 and PET-MAD-S 1.6 proposed structures and shaped the optimiser's steps, and give none of the values. RPBE relaxed them with quicker settings: a coarse 3×3×2 k-mesh, a smearing of 0.2 eV, a cutoff of 400 eV, and softer PAW datasets, some with fewer semicore shells. Those also gave the guest's force constants, by central differences with the host held still. Its final energies are single points at 500 eV, with the recommended or harder datasets, on a 6×6×5 mesh in the coarse mesh's density (Harris's energy), extrapolated from a smearing of 0.1 eV to none. For those each structure was given any symmetry that it had within 0.1 Å, and stretched to those datasets' lattice, which was relaxed at 800 eV. r²SCAN and PBEsol gave single points at those structures on the coarse mesh, stretched to each one's own lattice, and take RPBE's correction for the mesh and its force constants. Each relaxed its own gases and elements.", "search": "Between them the potentials found 4 forms and tried 81 paths. RPBE's runs on those that could matter numbered 17 for single points, 4 for relaxations and 7 for searches for saddles. Each new saddle that converged was followed down to its ends. Twenty random cases were searched again, harder and from another seed but with the same potentials. They gave no path that was over 0.02 eV (1%) lower. The guest may push out a host atom that stays near, but the crystal has no other defect. In a real film, grain boundaries are often much faster than the lattice.", "definitions": "A migration barrier is the highest saddle of the lowest path found on which the guest can travel without end in those directions, over its lowest form. Directions are on the conventional cell's three axes. The diffusivity is a lone interstitial's, from harmonic transition-state theory for each hop found, summed over the crystal's network of them. It counts only the guest's own vibrations, and leaves out the host's, tunnelling, recrossing, expansion, melting and changes of phase. The theory fails where a barrier is under a few kT, and an error of 0.1 eV is 0.75 decades at 400 °C. The activation energy and D₀ are those of the tangent to ln D against 1/kT. The permeability is the interstitials' steady flux times a film's thickness, with 1 bar of each named gas on one side and no guest on the other. It assumes a dilute solution, surfaces in equilibrium with the gases, and that no compound of the guest forms, so under a reactive gas it's only a coefficient, to be scaled down to the guest's real activity. A relaxation volume is the defect's swelling of the crystal at a fixed shape: the rise in the cell's pressure times its volume, over the bulk modulus for an even scaling of the perfect crystal. A free crystal's can differ much where the crystal is anisotropic or its atoms shift under pressure, and a small one even in sign. The strain energy is roughly what the even swelling would release, and hasn't been taken off.", "known_errors": "We found no sound measurement for this sort of guest and host, so these values are unchecked. In tests, a still finer mesh moved barriers by up to 0.04 eV (3%) in eight cases, harder datasets at 600 eV by up to 0.01 eV (1%) in six, and a self-consistent density by as much in five. The fine mesh's own correction can be 0.2 eV (about 10%), so the path that the coarse one chose may not be quite the lowest. The cell's size wasn't tested. Relaxation volumes come from the coarse mesh, and were up to 12% off for five interstitials, and probably about 20% for copper's vacancy, though one doubtful test gave 50%. A hop that seemed to lie well under the highest had only one single point, which can miss its top.", "host": {"name": "Co", "structure": "hexagonal close-packed", "space_group": "P6_3/mmc (194)", "RPBE lattice constants, Å": [2.516, 2.516, 4.067], "RPBE bulk modulus, under a uniform stretch with no relaxation, GPa": 189, "supercell": "96 sites, about 10 Å or more from their images", "moment, μB per atom": {"RPBE": 1.67, "r²SCAN": 1.8, "PBEsol": 1.56}}, "traps": "In RPBE, a vacancy binds this guest by 4.12 eV. With vacancies in equilibrium, RPBE has only about 10^-18 of the guests as interstitials at 400 °C. So a measured diffusivity would be that much lower, unless the guest moves faster with vacancies, which wasn't calculated. Such traps lower the effective diffusivity, but not the steady permeation by interstitials.", "values": {"migration barrier within the (0 0 1) plane, eV": {"static": {"RPBE": 0.34, "r²SCAN": 0.24, "PBEsol": 0.35}, "with zero-point energies": {"RPBE": 0.32, "r²SCAN": 0.22, "PBEsol": 0.33}}, "migration barrier in all three dimensions, eV": {"static": {"RPBE": 0.67, "r²SCAN": 0.84, "PBEsol": 0.72}, "with zero-point energies": {"RPBE": 0.66, "r²SCAN": 0.82, "PBEsol": 0.71}}, "agreement": "RPBE, r²SCAN and PBEsol put the lowest static barrier from 0.24 to 0.35 eV, a spread of 32% of RPBE's value.", "diffusivity in the fastest direction": {"direction, in RPBE at 400 °C": "within the (0 0 1) plane", "log₁₀ D, with D in m²/s": {"100 °C": {"RPBE": -11.0, "r²SCAN": -10.1, "PBEsol": -11.2}, "400 °C": {"RPBE": -8.9, "r²SCAN": -8.6, "PBEsol": -9.0}, "800 °C": {"RPBE": -7.9, "r²SCAN": -7.8, "PBEsol": -8.0}}, "activation energy at 400 °C, eV": {"RPBE": 0.36, "r²SCAN": 0.27, "PBEsol": 0.37}, "log₁₀ D₀ at 400 °C, with D₀ in m²/s": {"RPBE": -6.3, "r²SCAN": -6.5, "PBEsol": -6.3}}, "diffusivity in the slowest direction": {"direction, in RPBE at 400 °C": "along [0 0 1]", "log₁₀ D, with D in m²/s": {"100 °C": {"RPBE": -16.2, "r²SCAN": -17.9, "PBEsol": -16.5}, "400 °C": {"RPBE": -12.0, "r²SCAN": -12.8, "PBEsol": -12.1}, "800 °C": {"RPBE": -10.0, "r²SCAN": -10.5, "PBEsol": -10.0}}, "activation energy at 400 °C, eV": {"RPBE": 0.71, "r²SCAN": 0.84, "PBEsol": 0.74}, "log₁₀ D₀ at 400 °C, with D₀ in m²/s": {"RPBE": -6.6, "r²SCAN": -6.5, "PBEsol": -6.5}}, "log₁₀ of the permeability in the fastest direction, in atoms m⁻¹ s⁻¹": {"under P₂": {"100 °C": {"RPBE": -2.4, "r²SCAN": -3.1, "PBEsol": 2.0}, "400 °C": {"RPBE": 6.9, "r²SCAN": 6.4, "PBEsol": 9.4}, "800 °C": {"RPBE": 11.3, "r²SCAN": 10.9, "PBEsol": 12.8}}, "under PH₃ and H₂": {"100 °C": {"RPBE": -6.6, "r²SCAN": -9.4, "PBEsol": -5.7}, "400 °C": {"RPBE": 7.0, "r²SCAN": 5.3, "PBEsol": 7.5}, "800 °C": {"RPBE": 13.5, "r²SCAN": 12.4, "PBEsol": 13.8}}}}, "the lowest form, in RPBE": {"form": "The guest lies 1.42 Å from the nearest site, which is one of Co.", "guest's nearest atoms' distances, Å": {"Co": [2.03, 2.03, 2.11, 2.11, 2.25, 2.25, 2.46, 2.46]}, "guest's Bader charge, e": -0.29, "guest's Bader volume, Å³": 11.3, "guest's moment, μB": -0.04, "change in the cell's moment, μB": -2.8, "quanta of the guest's vibrations, meV": [41, 46, 61], "relaxation volume, Å³": 17.8, "strain energy of the fixed cell, eV": 0.18, "atoms around the guest (x y z from it, Å)": "Co 0.82 -1.13 -1.47; Co 0.82 1.13 1.47; Co -0.71 1.60 -1.18; Co -0.71 -1.60 1.18; Co -1.84 -0.76 -1.06; Co -1.84 0.76 1.06; Co 1.83 1.34 -0.95; Co 1.83 -1.34 0.95; Co -0.63 -3.00 -1.01; Co -0.63 3.00 1.01; Co 0.66 -0.71 3.11; Co 0.66 0.71 -3.11; Co 3.23 -0.76 -1.03; Co 3.23 0.76 1.03"}, "the highest saddle for travel within the (0 0 1) plane, in RPBE": {"on a hop in which": "the guest moves 1.35 Å", "form": "The guest lies 0.98 Å from the nearest site, which is one of Co. Site with no atom of its own within 0.7 Å: Co (1.0 Å from the guest). An atom of Co (2.0 Å from the guest) lies off the sites, or shares one.", "guest's nearest atoms' distances, Å": {"Co": [1.97, 2.02, 2.15, 2.15, 2.33, 2.33]}, "guest's Bader charge, e": -0.25, "guest's Bader volume, Å³": 11.6, "guest's moment, μB": -0.04, "change in the cell's moment, μB": -2.9, "quanta of the guest's vibrations across the path, meV": [39, 71], "relaxation volume, Å³": 18.0, "strain energy of the fixed cell, eV": 0.18, "atoms around the guest (x y z from it, Å)": "Co -1.34 -0.77 -1.22; Co 0.91 0.52 1.73; Co 2.00 -0.36 -0.68; Co 0.69 1.91 -0.68; Co -1.86 0.36 1.36; Co -0.62 -1.79 1.36; Co -1.86 1.76 -0.70; Co 0.59 -2.49 -0.70; Co 0.55 0.32 -2.65; Co -0.59 2.55 1.38; Co 1.92 -1.79 1.38; Co -3.41 -0.36 -0.62; Co -2.02 -2.77 -0.62"}, "the highest saddle for travel in all three dimensions, in RPBE": {"on a hop in which": "the guest moves 2.03 Å", "form": "The guest lies 1.45 Å from the nearest site, which is one of Co.", "guest's nearest atoms' distances, Å": {"Co": [1.96, 1.96, 1.96, 2.46, 2.46, 2.46, 2.46, 2.46, 2.46]}, "guest's Bader charge, e": -0.14, "guest's Bader volume, Å³": 10.9, "guest's moment, μB": -0.04, "change in the cell's moment, μB": -3.1, "quanta of the guest's vibrations across the path, meV": [65, 65], "relaxation volume, Å³": 18.3, "strain energy of the fixed cell, eV": 0.18, "atoms around the guest (x y z from it, Å)": "Co 1.70 0.98 0.00; Co -1.70 0.98 0.00; Co 0.00 -1.96 0.00; Co 0.00 1.46 1.98; Co 1.26 -0.73 1.98; Co -1.26 -0.73 1.98; Co 0.00 1.46 -1.98; Co 1.26 -0.73 -1.98; Co -1.26 -0.73 -1.98; Co 0.00 2.94 0.00; Co 2.55 -1.47 0.00; Co -2.55 -1.47 0.00"}, "path": {"about": "These hops can be repeated without end, with any steps between forms that differ by under 0.35 Å, which are taken to have no barrier and aren't listed. Energies here are RPBE's with the quicker settings, which can be 0.1 eV or more off, over form A, which is the lowest. A form with no energy wasn't fully relaxed in DFT, and its shape may be a learned potential's.", "forms": {"A": {"energy, eV": 0.0, "form": "The guest lies 1.42 Å from the nearest site, which is one of Co.", "guest's nearest atoms' distances, Å": {"Co": [2.03, 2.03, 2.11, 2.11, 2.25, 2.25, 2.46, 2.46]}}}, "hops": [{"from": "A", "to": "A", "in which": "the guest moves 1.35 Å", "top, eV": 0.34}]}, "run_times": ["a perfect crystal, relaxed in r²SCAN in VASP, 2 runs (2 atoms): 189 to 415 s each on 32 vCPUs (AMD EPYC).", "a perfect crystal, relaxed in PBEsol in VASP, 2 runs (2 atoms): 140 to 154 s each on 32 vCPUs (AMD EPYC).", "a perfect crystal, relaxed in RPBE in VASP, 3 runs (2 atoms): 172 to 282 s each on 32 vCPUs (AMD EPYC).", "a reference gas, relaxed in r²SCAN in VASP, with its vibrations, 3 runs (2 to 4 atoms): 186 to 377 s each on 16 vCPUs (AMD EPYC).", "a reference gas, relaxed in PBEsol in VASP, with its vibrations, 3 runs (2 to 4 atoms): 65 to 195 s each on 16 vCPUs (AMD EPYC, Intel Xeon).", "a reference gas, relaxed in RPBE in VASP, with its vibrations, 3 runs (2 to 4 atoms): 90 to 153 s each on 16 vCPUs (AMD EPYC).", "single points in RPBE in VASP, with Bader charges by critic2, and RPBE's levels on the fine mesh, 7 runs (96 to 97 atoms): 5,203 to 8,574 s each on 32 vCPUs (AMD EPYC, Intel Xeon).", "a r²SCAN single point in VASP, on the coarse mesh, 7 runs (96 to 97 atoms): 3,938 to 10,710 s each on 16 vCPUs (AMD EPYC, Intel Xeon).", "a PBEsol single point in VASP, on the coarse mesh, 7 runs (96 to 97 atoms): 3,120 to 4,762 s each on 16 vCPUs (AMD EPYC, Intel Xeon).", "a search for forms and paths with the learned potential PET-OMat-S 1.0, which only proposes structures (97 atoms): 296 s on 8 vCPUs (AMD EPYC).", "a search for forms and paths with the learned potential PET-MAD-S 1.6, which only proposes structures (97 atoms): 1,029 s on 8 vCPUs (AMD EPYC).", "the choice of the next runs, with any further paths from the learned potential PET-OMat-S 1.0, 9 runs: 2 to 271 s each on 4 vCPUs (AMD EPYC, Intel Xeon).", "a RPBE single point in VASP, to screen a proposed structure, 17 runs (97 atoms): 1,732 to 3,785 s each on 16 vCPUs (AMD EPYC, Intel Xeon).", "a RPBE relaxation in VASP, with the guest's force constants, 4 runs (97 atoms): 5,872 to 21,302 s each on 32 vCPUs (AMD EPYC, Intel Xeon).", "a RPBE search for a saddle in VASP, with the guest's force constants and a descent to its ends, 6 runs (97 atoms): 6,721 to 23,037 s each on 32 vCPUs (AMD EPYC, Intel Xeon).", "a RPBE search for a saddle in VASP, from an elastic band, with the guest's force constants and a descent to its ends (97 atoms): 21,677 s on 32 vCPUs (AMD EPYC)."]}